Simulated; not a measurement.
{"material": "amorphous Si₄₉Y₄₃Mg₈ oxide", "family": "silicate, aluminate and oxynitride glasses", "design": {"Al": 0, "Mg": 8, "Sr": 0, "La": 0, "Y": 43, "Sc": 0, "Ta": 0, "Ti": 0, "nitrogen": 0}, "nominal_atomic_percent": {"Si": 18.11, "Y": 15.9, "Mg": 2.96, "O": 63.03}, "method": "One small cell of this glass, which a learned potential quenched from the melt. r²SCAN in the DFT code relaxed the atoms without spin, in a cell whose volume the potential had set, and HSE06 was run on the result. A gap lies between a cell's highest filled and lowest empty levels at Γ, so tail and defect states count. The formation energy is from the elements' crystals and O₂ and N₂ molecules, with no correction. The quench is many orders of magnitude faster than any real melt's, and the glass has no hydrogen or pores, so a deposited film may be denser or lighter. This composition may crystallise or unmix when it is really melted.", "check_against_measurements": "None of these values has been checked against measurements.", "atoms_in_the_cell": {"Mg": 3, "O": 49, "Si": 14, "Y": 12}, "shows_crystalline_order": false, "formation_energy_ev_per_atom": -3.296, "r2scan_gap_ev": 4.507, "hse06_gap_ev": 5.568, "relaxation": {"converged": true, "steps": 7, "energy_change_ev": -0.074, "largest_force_left_ev_per_angstrom": 0.046}, "structure_from_the_learned_potential": {"cubic_cell_side_angstrom": 10.124, "positions_angstrom": {"Mg": [[2.181, 0.832, 2.538], [4.242, 5.121, 7.038], [3.361, 8.185, 3.883]], "O": [[1.928, 9.714, 4.209], [1.774, 0.008, 6.988], [4.757, 9.249, 4.857], [1.883, 1.948, 5.16], [8.032, 3.443, 2.494], [2.592, 1.766, 9.007], [2.453, 9.041, 1.837], [2.737, 9.167, 9.246], [8.58, 5.298, 6.828], [7.068, 1.743, 8.61], [6.105, 0.97, 3.183], [8.389, 9.044, 3.29], [8.667, 4.304, 10.049], [6.048, 4.589, 4.022], [8.41, 9.457, 7.574], [5.593, 1.853, 0.527], [4.855, 6.367, 5.71], [0.224, 0.793, 2.234], [7.165, 6.792, 4.519], [6.97, 0.454, 5.496], [3.515, 3.348, 6.785], [8.114, 7.44, 9.354], [8.093, 0.991, 1.041], [0.792, 5.136, 5.611], [9.823, 0.368, 5.366], [4.278, 0.337, 7.673], [0.358, 3.741, 1.59], [4.938, 6.918, 3.084], [4.317, 4.88, 1.598], [2.393, 4.533, 9.897], [3.29, 6.432, 8.156], [2.487, 7.435, 5.682], [6.324, 7.915, 7.539], [3.281, 3.997, 4.208], [6.71, 9.527, 9.782], [4.551, 1.817, 4.93], [8.96, 5.869, 2.231], [0.74, 5.631, 8.227], [1.736, 7.021, 0.16], [3.079, 2.425, 2.098], [4.213, 7.524, 0.682], [0.01, 3.235, 7.481], [1.753, 6.585, 3.427], [5.589, 4.423, 8.235], [6.42, 6.218, 0.862], [10.013, 7.477, 4.958], [9.668, 8.88, 0.893], [0.022, 1.032, 9.577], [8.434, 2.79, 5.151]], "Si": [[2.757, 0.359, 8.268], [6.859, 1.045, 10.066], [9.633, 0.373, 0.803], [10.109, 4.798, 7.034], [3.276, 2.821, 5.287], [1.317, 0.444, 5.469], [5.555, 0.525, 4.665], [4.962, 6.327, 1.494], [8.964, 4.368, 1.52], [1.28, 6.62, 5.026], [7.4, 8.637, 8.531], [2.104, 5.911, 9.111], [5.688, 6.121, 4.378], [2.774, 8.249, 0.463]], "Y": [[0.409, 8.509, 2.95], [8.117, 8.544, 5.481], [8.284, 4.777, 4.425], [2.273, 4.486, 2.295], [4.756, 2.479, 8.561], [8.577, 1.554, 6.961], [5.121, 2.931, 2.58], [0.812, 3.045, 9.554], [7.858, 7.741, 1.45], [7.331, 5.471, 8.781], [8.347, 1.313, 3.511], [4.207, 8.213, 6.94]]}}, "structure_relaxed_by_dft": {"cubic_cell_side_angstrom": 10.124, "positions_angstrom": {"Mg": [[2.194, 0.813, 2.499], [4.257, 5.106, 7.017], [3.353, 8.169, 3.905]], "O": [[1.913, 9.721, 4.187], [1.787, 0.019, 6.97], [4.73, 9.261, 4.867], [1.895, 1.956, 5.159], [8.09, 3.447, 2.515], [2.571, 1.736, 9.038], [2.45, 9.024, 1.794], [2.743, 9.128, 9.205], [8.594, 5.33, 6.817], [7.043, 1.758, 8.622], [6.114, 0.954, 3.206], [8.401, 9.051, 3.307], [8.644, 4.288, 10.055], [6.04, 4.618, 3.997], [8.41, 9.459, 7.587], [5.585, 1.831, 0.555], [4.84, 6.381, 5.693], [0.231, 0.79, 2.216], [7.153, 6.814, 4.515], [6.955, 0.419, 5.528], [3.52, 3.328, 6.814], [8.114, 7.446, 9.372], [8.079, 0.975, 1.05], [0.822, 5.166, 5.628], [9.826, 0.408, 5.357], [4.279, 0.343, 7.685], [0.386, 3.79, 1.555], [4.923, 6.932, 3.066], [4.334, 4.86, 1.604], [2.46, 4.487, 9.847], [3.293, 6.419, 8.132], [2.478, 7.487, 5.703], [6.344, 7.895, 7.545], [3.295, 4.02, 4.249], [6.702, 9.528, 9.768], [4.561, 1.829, 4.918], [8.948, 5.89, 2.223], [0.739, 5.565, 8.26], [1.756, 6.972, 0.155], [3.099, 2.414, 2.131], [4.216, 7.5, 0.651], [10.101, 3.234, 7.439], [1.782, 6.59, 3.443], [5.588, 4.438, 8.244], [6.425, 6.202, 0.865], [10.03, 7.495, 4.948], [9.654, 8.884, 0.885], [10.101, 1.063, 9.575], [8.34, 2.784, 5.16]], "Si": [[2.759, 0.358, 8.258], [6.851, 1.039, 10.068], [9.621, 0.376, 0.794], [10.11, 4.805, 7.022], [3.283, 2.822, 5.31], [1.321, 0.458, 5.459], [5.558, 0.523, 4.684], [4.963, 6.313, 1.48], [8.986, 4.386, 1.512], [1.295, 6.647, 5.033], [7.408, 8.633, 8.538], [2.128, 5.874, 9.098], [5.682, 6.153, 4.363], [2.772, 8.221, 0.428]], "Y": [[0.402, 8.51, 2.936], [8.133, 8.527, 5.497], [8.237, 4.773, 4.408], [2.302, 4.466, 2.314], [4.729, 2.523, 8.637], [8.542, 1.554, 6.963], [5.136, 2.914, 2.609], [0.79, 3.074, 9.514], [7.826, 7.757, 1.469], [7.337, 5.477, 8.779], [8.352, 1.306, 3.518], [4.219, 8.216, 6.962]]}}, "run_times": ["a learned potential's quench at 7 K/ps in LAMMPS, 4 melts to a run, 4 runs (400 to 403 atoms): 3,617 to 4,041 s each on 4 vCPUs (AMD EPYC).", "a learned potential's quench of 6 small cells in LAMMPS (78 atoms): 324 s on 4 vCPUs (AMD EPYC).", "r²SCAN relaxation, 6 runs (76 to 84 atoms): 18 to 52 s each on 16 vCPUs (Intel Xeon).", "r²SCAN single point, 6 runs (76 to 84 atoms): 6 to 13 s each on 16 vCPUs (AMD EPYC, Intel Xeon).", "HSE06 single point, 6 runs (76 to 84 atoms): 15 to 56 s each on 16 vCPUs (Intel Xeon)."]}